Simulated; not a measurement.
{"formula": "Ti3Cr2Si3", "space_group": "P6_3/mcm", "property": "orbital make-up of the electronic states", "method": {"name": "r²SCAN, with Löwdin's projections of the states", "program": "our DFT code", "known_error": "In our tests on 61 crystals, our DFT code and VASP agreed within 0.05 eV on a centre and 1 point on a share nine times in ten, but another choice of orbitals often changes a share by 10 to 60% of itself, and typically moves a centre by 0.1 eV, or by 0.3 for an early metal's d and 0.7 for a metal's p."}, "notes": ["Our DFT code projects the states on free atoms' orbitals, made orthogonal by Löwdin's method, and our own script averages over energy, so counts and shares are approximate.", "A shell's centre is the mean energy of the middle 80% of its filled states, over all its element's atoms, and its marks are the means around their 10% and 90% points. Its count includes its share of the bonds, so a formally empty shell has one too.", "Energies are from the Fermi level, and states are counted down to −17 eV. A shell may have gaps between its marks, so its centre is a mean and needn't be a level. Weight in a distant band can pull a mark far out, and the centre too.", "Densities of states are of both spins, and are converged to about 5%, except beside narrow peaks and in dips. Those at the Fermi level are averaged over about 0.1 eV, so beside a steep edge they take in its tail.", "The rest of the states lies in shells that aren't named, such as most elements' outer s, or in no orbital, as between the atoms. Most metals' empty p shells aren't projected on, so their neighbours' counts and shares take in part of that weight.", "The remaining notes are on the crystal's structure and ground state.", "r²SCAN can give a metal moments that are too large, or that the real one lacks, and can choose the wrong order."], "values": {"filled_shells": {"Ti 3d": {"electrons_per_atom": 3.0, "centre_eV": -1.93, "lower_mark_eV": -5.1, "upper_mark_eV": -0.4}, "Cr 3d": {"electrons_per_atom": 5.3, "centre_eV": -2.29, "lower_mark_eV": -5.1, "upper_mark_eV": -0.6}, "Si 3p": {"electrons_per_atom": 3.0, "centre_eV": -3.76, "lower_mark_eV": -6.8, "upper_mark_eV": -1.8}}, "states_at_the_fermi_level_per_eV_per_atom": 0.58, "mean_states_per_eV_per_atom_in_ranges_from_the_fermi_level": {"−1.5 to 0 eV": 0.64, "−0.3 to 0 eV": 0.56, "0 to 0.3 eV": 0.68, "0 to 1.5 eV": 1.02}, "shares_at_the_fermi_level_percent": {"Ti 3d": 51, "Cr 3d": 39, "Si 3p": 5, "the rest": 6}, "states_at_the_fermi_level_per_eV_per_atom_of_its_element": {"Ti 3d": 0.78, "Cr 3d": 0.9, "Si 3p": 0.071}}, "structure": {"cell": {"a": 7.237, "c": 4.824}, "sites": [["Ti", "6g", 0.2423, 0, 0.25], ["Cr", "4d", "1/3", "2/3", 0], ["Si", "6g", 0.5965, 0, 0.25]], "relaxed_in": "r²SCAN", "starting_structure": "a guess, made by putting other elements into another crystal's structure, and relaxing or resizing it with learned potentials"}, "ground_state": {"method": "r²SCAN", "program": "our DFT code", "energy_above_hull_meV_per_atom": 0, "magnetic_order": "antiferromagnetic"}, "notes_on_the_results": {"notes": ["Within 1.5 eV of the Fermi level the density of states, per eV and atom and averaged over about 0.1 eV, is highest (1.44) at +1.25 eV. Within 1.5 eV of the Fermi level it is lowest (0.43) at −1.10 eV."]}, "run_times": {"this_property": ["Our DFT code, r²SCAN single point with density of states (16 atoms, 288 k-points, 1,694-point k-mesh for the density of states, spin-polarised): 87 s on 16 vCPUs (AMD EPYC)."]}}